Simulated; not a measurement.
{"material": "P-3m1 Cs₂PtC₂(10-10) on R-3m RbYS₂(10-14)", "family": "junctions of semiconductors and insulators", "design": {"substrate": "RbYS2", "film": "Cs2PtC2", "fit": 1}, "method": "One abrupt interface between two stoichiometric slabs in vacuum, at 0 K, with the film strained to the substrate. Indices are on the axes of each space group's standard setting. Each crystal was relaxed beforehand in r²SCAN+rVV10 in VASP. The learned potential PET-MAD ranked its faces and endings, and with D3 chose the arrangement, and but for magnetic metals and some other magnets set the film's thinning and inner displacements and each slab's far face, which DFT holds as they are. r²SCAN+rVV10 in our DFT code (PAW, 480 eV, dipole correction) relaxed up to 6 Å on each side of the interface, and the same atoms of each slab alone, for up to three pairs of endings. The values are those of the pair with the highest work of separation less the cost of its two cuts, which is the potential's less what the bare slabs gain in DFT. Band edges are those of the unstrained bulk crystals in HSE06, plus any spin–orbit shift from r²SCAN in VASP, lined up by the atoms' potentials in each slab's middle, and followed to the interface along any field there.", "check_against_measurements": {"summary": "The valence offsets were compared with published measurements on 103 pairs, whatever face was measured, and the conduction offsets on 40, many of them derived from measured gaps. They were 0.91 and 0.93 eV off (root mean square). Half of the valence offsets were within 0.38 eV, but 19 missed by over 1 eV, and the worst by 3.9 eV. Sorted afterwards, those with a face that is said to be made neutral by a partly filled plane, or with a warning of a field, did no better than predicting no change, and those with a gap of over 6 eV were about 1.2 eV off. The work and the dipole are unchecked. About a fifth of the library was added after this comparison: most of its magnets, ordered alloys and semimetals, every crystal of over 24 atoms, and those with Pr, Nd or a noble gas.", "properties": {"valence offset": {"bar": "missed, with a mean error in a change of 0.92 eV, against a bar of 0.35 and 1.76 for predicting no change", "least_change_taken_as_resolved": "0.95 eV"}, "conduction offset": {"bar": "missed, with a mean error in a change of 0.70 eV, against a bar of 0.35 and 1.42 for predicting no change", "least_change_taken_as_resolved": "0.95 eV"}}}, "known_limit": "Our DFT code often warns that a k-mesh, which is shifted off Γ, lacks the crystal's symmetry. For 107 bulk crystals with that warning, the HSE06 gaps were within 0.1 eV of VASP's. Its effect on the slabs is untested.", "warnings": ["Nothing tests how far the two crystals would react in time, or whether this interface could be grown. Other faces, endings or oxygen contents can give very different values."], "caution": "Some of these results are doubtful; see the notes after them.", "substrate": {"formula": "RbYS2", "space_group": "R-3m", "lattice_lengths_A": [4.047, 4.047, 22.85], "face": "(10-14)", "cells_in_the_ending": 1, "outer_planes_before_relaxing": "RbYS, S at 0.4 Å, RbYS at 3.1 Å", "on_the_relaxed_bare_face": "each element's outermost atom lies at a depth of 0.0 Å for Rb, 0.1 Å for S and 0.5 Å for Y", "hse06_gap_eV": 3.22, "r2scan_rvv10_gap_without_spin_orbit_coupling_eV": 2.65, "spin_orbit_coupling_included": true, "bare_ionisation_energy_eV": 5.22, "bare_electron_affinity_eV": 1.99}, "film": {"formula": "Cs2PtC2", "space_group": "P-3m1", "lattice_lengths_A": [5.638, 5.638, 5.199], "face": "(10-10)", "cells_in_the_ending": 1, "outer_planes_before_relaxing": "Cs, PtC₂ at 1.6 Å", "on_the_relaxed_bare_face": "each element's outermost atom lies at a depth of 0.0 Å for Cs, 1.5 Å for C and 1.5 Å for Pt", "note": "The lattice lengths are the unstrained crystal's, and the bare levels the strained film's.", "hse06_gap_eV": 1.51, "r2scan_rvv10_gap_without_spin_orbit_coupling_eV": 1.31, "spin_orbit_coupling_included": true, "bare_ionisation_energy_eV": 1.77, "bare_electron_affinity_eV": 0.25}, "fit": "5 cells of Cs₂PtC₂(10-10) on 4 of RbYS₂(10-14), with [1-21-6] along [4-40-1], in 144.7 Å² and 237 atoms; the film is strained by +2.4% and −3.5% in the plane and +1.0% along its normal", "values": {"valence_offset_eV": 2.64, "conduction_offset_eV": 0.94, "work_of_separation_J_per_m2": 0.22, "shortest_distance_across_A": 3.45, "interface_dipole_eV": -0.8, "alignment": "staggered (type II), with the lower conduction edge in RbYS₂ and the higher valence edge in Cs₂PtC₂"}, "standard_errors": {}, "definitions": {"valence_offset_eV": "The film's valence edge less the substrate's.", "conduction_offset_eV": "The film's conduction edge less the substrate's.", "work_of_separation_J_per_m2": "The energy to part the interface into two relaxed slabs, with the film still strained.", "shortest_distance_across_A": "The shortest distance between an atom of the substrate and one of the film.", "interface_dipole_eV": "How far joining raises the film's levels against the substrate's, from where a common vacuum level puts them."}, "search": ["the learned potential PET-MAD, with D3's dispersion, relaxed 32 placings, and has a work of separation of 0.26 J/m² for this one", "RbYS₂ ends, before relaxing and in one cell of its face, in RbYS, S at 0.4 Å, RbYS at 3.1 Å", "Cs₂PtC₂ ends, before relaxing and in one cell of its face, in Cs, PtC₂ at 1.6 Å"], "other_endings": [], "bonding": "shortest distance across 3.45 Å (Pt–Rb, the film's atom first); contacts within 1.17 times their covalent radii and 0.7 Å of both atoms' shortest: Pt–Rb 1.4 per nm² at 3.45–3.75 Å, Cs–S 4.1 per nm² at 3.59–3.86 Å, Cs–Rb 2.8 per nm² at 3.60–3.98 Å, Cs–Y 2.1 per nm² at 3.86–4.26 Å", "structure": {"cell_A": [[8.095, 8.936, 0.0], [-8.095, 8.936, 0.0], [0.0, 0.0, 57.6]], "symbols": "S Rb Y S S Rb Y S S Rb Y S S Rb Y S S Rb Y S S Rb Y S S Rb Y S S Rb Y S S Rb Y S S Rb Y S S Rb Y S S Rb Y S S Rb Y S S Rb Y S S Rb Y S S Rb Y S S Rb Y S S Rb Y S S Rb Y S S Rb Y S S Rb Y S S Rb Y S S Rb Y S S Rb Y S S Rb Y S S Rb Y S S Rb Y S S Rb Y S Cs Pt C C Cs Cs Pt C C Cs Cs Pt C C Cs Cs Pt C C Cs Cs Pt C C Cs Cs Pt C C Cs Cs Pt C C Cs Cs Pt C C Cs Cs Pt C C Cs Cs Pt C C Cs Cs Pt C C Cs Cs Pt C C Cs Cs Pt C C Cs Cs Pt C C Cs Cs Pt C C Cs Cs Pt C C Cs Cs Pt C C Cs Cs Pt C C Cs Cs Pt C C Cs Cs Pt C C Cs Cs Pt C C Cs Cs Pt C C Cs Cs Pt C C Cs Cs Pt C C Cs Cs Pt C C Cs", "substrate_atoms": 112, "positions_from_the_learned_potential_A": [[-2.02, 9.47, 6.65], [0.01, 15.72, 6.61], [-0.0, 11.19, 7.09], [-2.02, 13.1, 7.07], [0.0, 11.29, 9.72], [6.07, 8.66, 9.83], [-2.02, 13.2, 9.83], [-0.0, 15.04, 10.05], [-2.02, 13.14, 12.61], [-0.0, 10.54, 12.84], [-0.0, 15.01, 12.84], [6.07, 7.94, 13.06], [-0.0, 14.97, 15.6], [-2.02, 12.37, 15.83], [6.07, 7.9, 15.83], [-0.0, 9.77, 16.05], [6.07, 7.87, 18.59], [-0.0, 14.21, 18.81], [-0.0, 9.74, 18.81], [-2.02, 11.61, 19.04], [0.01, 9.72, 21.63], [6.04, 7.15, 21.81], [-2.0, 11.51, 21.79], [-0.02, 13.46, 21.96], [-2.02, 11.6, 24.64], [-4.03, 8.95, 24.82], [4.05, 4.56, 24.53], [-2.06, 15.27, 25.11], [-6.07, 9.47, 6.65], [4.05, 6.79, 6.61], [-4.05, 11.19, 7.09], [2.02, 4.17, 7.07], [-4.05, 11.29, 9.72], [2.03, 8.66, 9.83], [2.02, 4.26, 9.83], [4.05, 6.1, 10.05], [2.02, 4.2, 12.61], [-4.05, 10.54, 12.84], [4.05, 6.07, 12.84], [2.02, 7.94, 13.06], [4.05, 6.04, 15.6], [2.02, 3.44, 15.83], [2.02, 7.9, 15.83], [-4.05, 9.77, 16.05], [2.02, 7.87, 18.59], [4.05, 5.27, 18.81], [-4.05, 9.74, 18.81], [2.02, 2.67, 19.04], [-4.04, 9.69, 21.62], [2.04, 7.2, 21.88], [2.04, 2.59, 21.76], [4.06, 4.5, 21.93], [2.03, 2.67, 24.57], [-0.09, 0.15, 24.74], [0.04, 4.6, 24.48], [2.05, 6.28, 25.13], [2.03, 9.47, 6.65], [-4.04, 6.79, 6.61], [4.05, 11.19, 7.09], [2.02, 13.1, 7.07], [4.05, 11.29, 9.72], [-6.07, 8.66, 9.83], [2.02, 13.2, 9.83], [-4.05, 6.1, 10.05], [2.02, 13.14, 12.61], [4.05, 10.54, 12.84], [-4.05, 6.07, 12.84], [-6.07, 7.94, 13.06], [-4.05, 6.04, 15.6], [2.02, 12.37, 15.83], [-6.07, 7.9, 15.83], [4.05, 9.77, 16.05], [-6.07, 7.87, 18.59], [-4.05, 5.27, 18.81], [4.05, 9.74, 18.81], [2.02, 11.61, 19.04], [4.05, 9.73, 21.65], [-6.09, 7.14, 21.78], [2.02, 11.52, 21.81], [-4.06, 4.54, 21.92], [2.02, 11.67, 24.63], [0.11, 8.9, 25.73], [-0.03, 13.55, 24.57], [1.99, 15.28, 25.11], [6.07, 9.47, 6.65], [0.01, 6.79, 6.61], [-0.0, 2.26, 7.09], [-2.02, 4.17, 7.07], [0.0, 2.36, 9.72], [-2.02, 8.66, 9.83], [-2.02, 4.26, 9.83], [-0.0, 6.1, 10.05], [-2.02, 4.2, 12.61], [-0.0, 1.6, 12.84], [-0.0, 6.07, 12.84], [-2.02, 7.94, 13.06], [-0.0, 6.04, 15.6], [-2.02, 3.44, 15.83], [-2.02, 7.9, 15.83], [-0.0, 0.84, 16.05], [-2.02, 7.87, 18.59], [-0.0, 5.27, 18.81], [-0.0, 0.8, 18.81], [-2.02, 2.67, 19.04], [-0.01, 0.78, 21.6], [-1.97, 7.16, 21.8], [-2.04, 2.62, 21.77], [0.02, 4.52, 21.89], [-2.03, 2.77, 24.61], [4.09, 9.2, 25.43], [-4.04, 4.66, 24.52], [-1.99, 6.34, 25.02], [-2.73, 3.88, 50.99], [1.19, 2.37, 49.39], [6.26, 10.19, 49.37], [-0.65, 1.7, 49.39], [-0.8, 4.67, 47.71], [-3.8, 6.67, 46.15], [0.5, 5.27, 44.5], [-2.51, 4.14, 44.5], [-1.35, 4.61, 44.5], [-0.05, 2.08, 42.85], [-3.0, 3.98, 41.22], [1.31, 2.59, 39.57], [6.4, 10.39, 39.57], [-0.54, 1.93, 39.57], [-0.86, 4.76, 37.92], [-3.8, 6.67, 36.29], [0.5, 5.27, 34.64], [-2.51, 4.14, 34.64], [-1.35, 4.61, 34.64], [-0.03, 2.14, 33.01], [-3.09, 3.93, 31.35], [1.35, 2.78, 29.86], [6.47, 10.49, 29.6], [-0.45, 2.01, 29.74], [-0.97, 4.92, 28.16], [-4.35, 9.25, 50.99], [-0.43, 7.73, 49.39], [-3.45, 6.62, 49.37], [-2.27, 7.06, 49.39], [-2.42, 10.03, 47.71], [2.67, 3.09, 46.15], [-1.12, 10.63, 44.5], [-4.13, 9.5, 44.5], [-2.97, 9.97, 44.5], [-1.67, 7.44, 42.85], [-4.61, 9.35, 41.22], [-0.31, 7.95, 39.57], [-3.32, 6.82, 39.57], [-2.16, 7.29, 39.57], [-2.48, 10.12, 37.92], [2.67, 3.09, 36.29], [-1.12, 10.63, 34.64], [-4.13, 9.5, 34.64], [-2.97, 9.97, 34.64], [-1.79, 7.44, 32.92], [-4.71, 9.48, 31.41], [-0.31, 8.29, 29.42], [-3.27, 7.07, 29.79], [-2.13, 7.59, 29.64], [-2.72, 10.59, 28.1], [2.13, 5.67, 50.99], [-2.05, 13.1, 49.39], [-5.07, 11.98, 49.37], [-3.89, 12.43, 49.39], [4.06, 6.46, 47.71], [1.05, 8.45, 46.15], [5.36, 7.06, 44.5], [2.35, 5.92, 44.5], [3.51, 6.4, 44.5], [-3.29, 12.8, 42.85], [1.86, 5.77, 41.22], [-1.93, 13.31, 39.57], [-4.94, 12.18, 39.57], [-3.78, 12.66, 39.57], [4.0, 6.55, 37.92], [1.05, 8.45, 36.29], [5.36, 7.06, 34.64], [2.35, 5.92, 34.64], [3.51, 6.4, 34.64], [-3.34, 12.84, 33.09], [1.69, 5.99, 31.31], [-1.87, 13.51, 29.96], [-4.92, 12.44, 29.94], [-3.73, 12.87, 29.97], [3.97, 6.5, 28.13], [0.51, 11.03, 50.99], [4.42, 9.52, 49.39], [1.41, 8.41, 49.37], [2.59, 8.85, 49.39], [2.44, 11.82, 47.71], [-0.57, 13.81, 46.15], [3.74, 12.42, 44.5], [0.73, 11.29, 44.5], [1.89, 11.76, 44.5], [3.19, 9.23, 42.85], [0.24, 11.13, 41.22], [4.55, 9.74, 39.57], [1.54, 8.61, 39.57], [2.7, 9.08, 39.57], [2.38, 11.91, 37.92], [-0.57, 13.81, 36.29], [3.74, 12.42, 34.64], [0.73, 11.29, 34.64], [1.89, 11.76, 34.64], [3.21, 9.3, 32.86], [0.16, 11.15, 31.35], [4.62, 9.88, 29.44], [1.54, 8.91, 29.3], [2.75, 9.29, 29.35], [2.25, 12.32, 28.1], [-1.11, 16.4, 50.99], [-5.29, 5.95, 49.39], [-0.21, 13.77, 49.37], [0.97, 14.21, 49.39], [-7.28, 8.25, 47.71], [5.91, 10.24, 46.15], [-5.98, 8.85, 44.5], [-0.89, 16.65, 44.5], [0.27, 17.12, 44.5], [1.57, 14.59, 42.85], [6.72, 7.56, 41.22], [-5.17, 6.16, 39.57], [-0.08, 13.97, 39.57], [1.08, 14.44, 39.57], [-7.34, 8.34, 37.92], [5.91, 10.24, 36.29], [-5.98, 8.85, 34.64], [-0.89, 16.65, 34.64], [0.27, 17.12, 34.64], [1.49, 14.6, 33.11], [6.64, 7.71, 31.4], [-5.08, 6.34, 29.97], [-0.01, 14.14, 29.96], [1.18, 14.57, 30.01], [0.66, 17.07, 28.17]], "relaxed_positions_A": [[-2.02, 9.47, 6.65], [0.01, 15.72, 6.61], [-0.0, 11.19, 7.09], [-2.02, 13.1, 7.07], [0.0, 11.29, 9.72], [6.07, 8.66, 9.83], [-2.02, 13.2, 9.83], [-0.0, 15.04, 10.05], [-2.02, 13.14, 12.61], [0.0, 10.54, 12.84], [0.0, 15.01, 12.84], [6.07, 7.94, 13.06], [0.0, 14.97, 15.6], [-2.02, 12.37, 15.83], [6.07, 7.9, 15.83], [0.0, 9.77, 16.05], [6.07, 7.87, 18.59], [0.0, 14.21, 18.81], [0.0, 9.74, 18.81], [-2.02, 11.61, 19.04], [0.01, 9.72, 21.58], [6.02, 7.17, 21.85], [-2.01, 11.52, 21.82], [-0.02, 13.46, 21.96], [-2.01, 11.6, 24.62], [-4.02, 8.94, 24.92], [4.05, 4.54, 24.56], [-2.07, 15.27, 25.08], [-6.07, 9.47, 6.65], [4.05, 6.79, 6.61], [-4.05, 11.19, 7.09], [2.02, 4.17, 7.07], [-4.05, 11.29, 9.72], [2.03, 8.66, 9.83], [2.02, 4.26, 9.83], [4.05, 6.1, 10.05], [2.02, 4.2, 12.61], [-4.05, 10.54, 12.84], [4.05, 6.07, 12.84], [2.02, 7.94, 13.06], [4.05, 6.04, 15.6], [2.02, 3.44, 15.83], [2.02, 7.9, 15.83], [-4.05, 9.77, 16.05], [2.02, 7.87, 18.59], [4.05, 5.27, 18.81], [-4.05, 9.74, 18.81], [2.02, 2.67, 19.04], [-4.04, 9.69, 21.6], [2.03, 7.22, 21.96], [2.04, 2.6, 21.78], [4.05, 4.51, 21.94], [2.03, 2.65, 24.53], [-0.11, 0.15, 24.81], [0.03, 4.57, 24.51], [2.04, 6.24, 25.13], [2.03, 9.47, 6.65], [-4.04, 6.79, 6.61], [4.05, 11.19, 7.09], [2.02, 13.1, 7.07], [4.05, 11.29, 9.72], [-6.07, 8.66, 9.83], [2.02, 13.2, 9.83], [-4.05, 6.1, 10.05], [2.02, 13.14, 12.61], [4.05, 10.54, 12.84], [-4.05, 6.07, 12.84], [-6.07, 7.94, 13.06], [-4.05, 6.04, 15.6], [2.02, 12.37, 15.83], [-6.07, 7.9, 15.83], [4.05, 9.77, 16.05], [-6.07, 7.87, 18.59], [-4.05, 5.27, 18.81], [4.05, 9.74, 18.81], [2.02, 11.61, 19.04], [4.05, 9.73, 21.6], [-6.1, 7.15, 21.8], [2.01, 11.53, 21.83], [-4.06, 4.54, 21.92], [2.02, 11.67, 24.61], [0.15, 8.8, 26.06], [-0.04, 13.54, 24.59], [1.98, 15.29, 25.04], [6.07, 9.47, 6.65], [0.01, 6.79, 6.61], [-0.0, 2.26, 7.09], [-2.02, 4.17, 7.07], [0.0, 2.36, 9.72], [-2.02, 8.66, 9.83], [-2.02, 4.26, 9.83], [-0.0, 6.1, 10.05], [-2.02, 4.2, 12.61], [0.0, 1.6, 12.84], [0.0, 6.07, 12.84], [-2.02, 7.94, 13.06], [0.0, 6.04, 15.6], [-2.02, 3.44, 15.83], [-2.02, 7.9, 15.83], [0.0, 0.84, 16.05], [-2.02, 7.87, 18.59], [0.0, 5.27, 18.81], [0.0, 0.8, 18.81], [-2.02, 2.67, 19.04], [-0.01, 0.78, 21.59], [-1.97, 7.18, 21.83], [-2.04, 2.62, 21.79], [0.02, 4.52, 21.9], [-2.04, 2.75, 24.56], [4.08, 9.23, 25.7], [-4.05, 4.65, 24.53], [-1.98, 6.32, 25.0], [-2.77, 3.89, 50.95], [1.15, 2.38, 49.36], [6.22, 10.2, 49.33], [-0.69, 1.71, 49.35], [-0.84, 4.68, 47.67], [-3.84, 6.67, 46.11], [0.46, 5.28, 44.46], [-2.55, 4.15, 44.46], [-1.39, 4.62, 44.47], [-0.09, 2.09, 42.82], [-3.04, 3.99, 41.18], [1.27, 2.6, 39.53], [6.36, 10.4, 39.53], [-0.58, 1.94, 39.53], [-0.9, 4.77, 37.88], [-3.84, 6.67, 36.25], [0.46, 5.28, 34.6], [-2.55, 4.15, 34.6], [-1.39, 4.62, 34.6], [-0.02, 2.16, 32.95], [-3.09, 3.94, 31.35], [1.38, 2.74, 29.75], [6.48, 10.5, 29.51], [-0.43, 2.0, 29.63], [-1.05, 4.9, 28.2], [-4.39, 9.26, 50.95], [-0.47, 7.74, 49.36], [-3.49, 6.63, 49.33], [-2.31, 7.07, 49.35], [-2.46, 10.04, 47.67], [2.63, 3.1, 46.11], [-1.16, 10.64, 44.46], [-4.17, 9.51, 44.46], [-3.01, 9.98, 44.47], [-1.71, 7.45, 42.82], [-4.65, 9.36, 41.18], [-0.35, 7.96, 39.53], [-3.36, 6.83, 39.53], [-2.2, 7.3, 39.53], [-2.52, 10.13, 37.88], [2.63, 3.1, 36.25], [-1.16, 10.64, 34.6], [-4.17, 9.51, 34.6], [-3.01, 9.98, 34.6], [-1.77, 7.48, 32.91], [-4.71, 9.46, 31.4], [-0.28, 8.26, 29.44], [-3.25, 7.04, 29.75], [-2.11, 7.56, 29.64], [-2.76, 10.51, 28.17], [2.09, 5.68, 50.95], [-2.09, 13.1, 49.36], [-5.11, 11.99, 49.33], [-3.93, 12.43, 49.35], [4.02, 6.47, 47.67], [1.01, 8.46, 46.11], [5.32, 7.07, 44.46], [2.31, 5.93, 44.46], [3.47, 6.41, 44.47], [-3.33, 12.81, 42.82], [1.82, 5.78, 41.18], [-1.97, 13.32, 39.53], [-4.98, 12.19, 39.53], [-3.82, 12.66, 39.53], [3.96, 6.56, 37.88], [1.01, 8.46, 36.25], [5.32, 7.07, 34.6], [2.31, 5.93, 34.6], [3.47, 6.41, 34.6], [-3.33, 12.86, 33.04], [1.7, 5.93, 31.32], [-1.85, 13.48, 29.9], [-4.9, 12.41, 29.84], [-3.71, 12.84, 29.91], [3.94, 6.47, 28.18], [0.47, 11.04, 50.95], [4.38, 9.53, 49.36], [1.37, 8.41, 49.33], [2.55, 8.86, 49.35], [2.4, 11.83, 47.67], [-0.61, 13.82, 46.11], [3.7, 12.43, 44.46], [0.69, 11.29, 44.46], [1.85, 11.77, 44.47], [3.15, 9.24, 42.82], [0.2, 11.14, 41.18], [4.51, 9.75, 39.53], [1.5, 8.61, 39.53], [2.66, 9.09, 39.53], [2.34, 11.92, 37.88], [-0.61, 13.82, 36.25], [3.7, 12.43, 34.6], [0.69, 11.29, 34.6], [1.85, 11.77, 34.6], [3.2, 9.3, 32.84], [0.16, 11.16, 31.36], [4.64, 9.87, 29.36], [1.56, 8.89, 29.28], [2.77, 9.27, 29.28], [2.24, 12.26, 28.15], [-1.15, 16.4, 50.95], [-5.33, 5.95, 49.36], [-0.25, 13.78, 49.33], [0.93, 14.22, 49.35], [-7.32, 8.25, 47.67], [5.87, 10.25, 46.11], [-6.02, 8.85, 44.46], [-0.93, 16.66, 44.46], [0.23, 17.13, 44.47], [1.53, 14.6, 42.82], [6.68, 7.57, 41.18], [-5.21, 6.17, 39.53], [-0.12, 13.98, 39.53], [1.04, 14.45, 39.53], [-7.38, 8.34, 37.88], [5.87, 10.25, 36.25], [-6.02, 8.85, 34.6], [-0.93, 16.66, 34.6], [0.23, 17.13, 34.6], [1.51, 14.63, 33.07], [6.64, 7.69, 31.38], [-5.06, 6.31, 29.9], [0.01, 14.12, 29.9], [1.19, 14.55, 29.96], [0.65, 17.06, 28.2]], "largest_force_eV_per_A": 0.044}, "notes_on_the_results": {"warnings": ["The joined cell has rearranged, moving an atom of Rb in RbYS₂ by 1.3 Å, and another search could end elsewhere."]}, "run_times": ["structure search with the learned potential PET-MAD and D3 (237 atoms): 353 s on 16 vCPUs (AMD EPYC).", "r²SCAN+rVV10 potentials and edges of a bulk crystal in our DFT code, 2 runs (4 to 5 atoms): 6 s each on 16 vCPUs (AMD EPYC, Intel Xeon).", "HSE06 band edges of a bulk crystal in our DFT code, 2 runs (4 to 5 atoms): 7 to 8 s each on 16 vCPUs (AMD EPYC).", "r²SCAN+rVV10 relaxation of a slab in our DFT code, 3 runs (112 to 237 atoms): 122 to 2,546 s each on 16 vCPUs (Intel Xeon).", "r²SCAN+rVV10 single point of a slab in our DFT code, 3 runs (112 to 237 atoms): 105 to 526 s each on 16 vCPUs (Intel Xeon)."]}